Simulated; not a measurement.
{"material": "P-4m2 InGaAs₂(112) [zincblende (110)] on F-43m HoAuSn(110)", "family": "junctions of semiconductors and insulators", "design": {"substrate": "HoAuSn", "film": "InGaAs2", "fit": 1}, "method": "One abrupt interface between two stoichiometric slabs in vacuum, at 0 K, with the film strained to the substrate. Indices are on the axes of each space group's standard setting. Each crystal was relaxed beforehand in r²SCAN+rVV10 in VASP. The learned potential PET-MAD ranked its faces and endings, and with D3 chose the arrangement, and but for magnetic metals and some other magnets set the film's thinning and inner displacements and each slab's far face, which DFT holds as they are. r²SCAN+rVV10 in our DFT code (PAW, 480 eV, dipole correction) relaxed up to 6 Å on each side of the interface, and the same atoms of each slab alone, for up to three pairs of endings. The values are those of the pair with the highest work of separation less the cost of its two cuts, which is the potential's less what the bare slabs gain in DFT. Band edges are those of the unstrained bulk crystals in HSE06, plus any spin–orbit shift from r²SCAN in VASP, lined up by the atoms' potentials in each slab's middle, and followed to the interface along any field there.", "check_against_measurements": {"summary": "The valence offsets were compared with published measurements on 103 pairs, whatever face was measured, and the conduction offsets on 40, many of them derived from measured gaps. They were 0.91 and 0.93 eV off (root mean square). Half of the valence offsets were within 0.38 eV, but 19 missed by over 1 eV, and the worst by 3.9 eV. Sorted afterwards, those with a face that is said to be made neutral by a partly filled plane, or with a warning of a field, did no better than predicting no change, and those with a gap of over 6 eV were about 1.2 eV off. The work and the dipole are unchecked. About a fifth of the library was added after this comparison: most of its magnets, ordered alloys and semimetals, every crystal of over 24 atoms, and those with Pr, Nd or a noble gas.", "properties": {"valence offset": {"bar": "missed, with a mean error in a change of 0.92 eV, against a bar of 0.35 and 1.76 for predicting no change", "least_change_taken_as_resolved": "0.95 eV"}, "conduction offset": {"bar": "missed, with a mean error in a change of 0.70 eV, against a bar of 0.35 and 1.42 for predicting no change", "least_change_taken_as_resolved": "0.95 eV"}}}, "known_limit": "Where our DFT code holds a lanthanide's 4f shell in the core, it uses pslibrary's PAW files with an added f projector. That projector was set by agreement with VASP, so a repeat in VASP isn't wholly independent.", "warnings": ["The 4f electrons of Ho are held in the core, as for a trivalent atom, by pslibrary's PAW files with an added f projector that was set by agreement with VASP.", "InGaAs₂ is a small ordered cell, which stands for a crystal whose mixed atoms are usually disordered. Its gap and band edges may differ from a random one's by a few tenths of an eV.", "Nothing tests how far the two crystals would react in time, or whether this interface could be grown. Other faces, endings or oxygen contents can give very different values."], "caution": "Some of these results are doubtful; see the notes after them.", "substrate": {"formula": "HoAuSn", "space_group": "F-43m", "lattice_lengths_A": [6.638, 6.638, 6.638], "face": "(110)", "cells_in_the_ending": 1, "outer_planes_before_relaxing": "HoAuSn, HoAuSn at 2.3 Å", "on_the_relaxed_bare_face": "each element's outermost atom lies at a depth of 0.0 Å for Sn, 0.2 Å for Ho and 0.3 Å for Au", "hse06_gap_eV": 0.04, "r2scan_rvv10_gap_without_spin_orbit_coupling_eV": 0.12, "spin_orbit_coupling_included": true, "bare_ionisation_energy_eV": 3.91, "bare_electron_affinity_eV": 3.87}, "film": {"formula": "InGaAs2", "space_group": "P-4m2", "lattice_lengths_A": [4.129, 4.129, 5.929], "face": "(112)", "cells_in_the_ending": 1, "outer_planes_before_relaxing": "InGaAs₂, InGaAs₂ at 2.2 Å", "on_the_relaxed_bare_face": "each element's outermost atom lies at a depth of 0.0 Å for As, 0.8 Å for In and 0.9 Å for Ga", "note": "The lattice lengths are the unstrained crystal's, and the bare levels the strained film's.", "hse06_gap_eV": 0.56, "r2scan_rvv10_gap_without_spin_orbit_coupling_eV": 0.33, "spin_orbit_coupling_included": true, "bare_ionisation_energy_eV": 5.0, "bare_electron_affinity_eV": 4.44}, "fit": "2 cells of InGaAs₂(112) on 3 of HoAuSn(110), with [11-1] along [1-1-2], in 93.5 Å² and 178 atoms; the film is strained by −1.6% and −2.3% in the plane and +1.3% along its normal", "values": {"valence_offset_eV": -0.65, "conduction_offset_eV": -0.13, "work_of_separation_J_per_m2": 1.42, "shortest_distance_across_A": 2.65, "interface_dipole_eV": 0.43, "alignment": "a broken gap (type III), with the lower conduction edge in InGaAs₂ and the higher valence edge in HoAuSn"}, "standard_errors": {"valence_offset_eV": 0.2, "conduction_offset_eV": 0.2, "interface_dipole_eV": 0.2}, "definitions": {"valence_offset_eV": "The film's valence edge less the substrate's.", "conduction_offset_eV": "The film's conduction edge less the substrate's.", "work_of_separation_J_per_m2": "The energy to part the interface into two relaxed slabs, with the film still strained.", "shortest_distance_across_A": "The shortest distance between an atom of the substrate and one of the film.", "interface_dipole_eV": "How far joining raises the film's levels against the substrate's, from where a common vacuum level puts them.", "standard_errors": "Rough allowances for tied endings, a field in a slab, charge in r²SCAN's bands or a semimetal's gap on the k-mesh. They aren't statistical, and leave out the method's own error."}, "search": ["the learned potential PET-MAD, with D3's dispersion, relaxed 32 placings, and has a work of separation of 1.38 J/m² for this one", "HoAuSn ends, before relaxing and in one cell of its face, in HoAuSn, HoAuSn at 2.3 Å", "InGaAs₂ ends, before relaxing and in one cell of its face, in InGaAs₂, InGaAs₂ at 2.2 Å", "InGaAs₂'s indices are on its ordered cell's axes, and its (112) is the (110) face of its parent zincblende", "the potential has no spin, and was given Y in place of Ho"], "other_endings": [], "bonding": "shortest distance across 2.65 Å (As–Au, the film's atom first); contacts within 1.17 times their covalent radii and 0.7 Å of both atoms' shortest: As–Au 1.1 per nm² at 2.65 Å, In–Au 1.1 per nm² at 2.72 Å, As–Sn 1.1 per nm² at 2.75 Å, Ga–Au 1.1 per nm² at 2.77 Å, Ga–Sn 1.1 per nm² at 2.80 Å, In–Sn 1.1 per nm² at 2.86 Å, As–Ho 5.3 per nm² at 2.88–3.42 Å, In–Ho 2.1 per nm² at 2.97–3.30 Å, Ga–Ho 1.1 per nm² at 3.36 Å", "structure": {"cell_A": [[4.694, 6.638, 0.0], [-9.387, 6.638, 0.0], [0.0, 0.0, 60.48]], "symbols": "Ho Au Sn Ho Au Sn Ho Au Sn Ho Au Sn Ho Au Sn Ho Au Sn Ho Au Sn Ho Au Sn Ho Au Sn Ho Au Sn Ho Au Sn Ho Au Sn Ho Au Sn Ho Au Sn Ho Au Sn Ho Au Sn Ho Au Sn Ho Au Sn Ho Au Sn Ho Au Sn Ho Au Sn Ho Au Sn Ho Au Sn Ho Au Sn Ho Au Sn Ho Au Sn Ho Au Sn Ho Au Sn Ho Au Sn Ho Au Sn As In Ga As As In Ga As As In Ga As As In Ga As As In Ga As As In Ga As As In Ga As As In Ga As As In Ga As As In Ga As As In Ga As As In Ga As As In Ga As As In Ga As As In Ga As As In Ga As As In Ga As As In Ga As As In Ga As As In Ga As As In Ga As As In Ga As", "substrate_atoms": 90, "positions_from_the_learned_potential_A": [[-2.35, 9.98, 7.84], [-4.69, 8.17, 7.82], [-2.35, 6.6, 7.64], [-4.69, 6.66, 10.16], [-7.04, 5.0, 10.19], [-4.69, 9.98, 10.17], [-2.35, 9.96, 12.56], [-4.69, 8.3, 12.56], [-2.35, 6.64, 12.56], [-4.69, 6.64, 14.9], [-7.04, 4.98, 14.9], [-4.69, 9.96, 14.9], [-2.35, 9.96, 17.25], [-4.69, 8.3, 17.25], [-2.35, 6.64, 17.25], [-4.69, 6.64, 19.6], [-2.35, 11.62, 19.6], [-4.69, 9.96, 19.6], [-2.35, 9.96, 21.94], [-4.69, 8.3, 21.94], [-2.35, 6.64, 21.94], [-4.69, 6.64, 24.29], [-7.04, 4.98, 24.29], [-4.69, 9.96, 24.29], [-2.38, 9.97, 26.68], [-4.69, 8.23, 26.7], [-2.33, 6.63, 26.7], [-4.59, 6.77, 29.3], [-7.08, 5.01, 29.05], [-4.77, 9.97, 28.96], [2.34, 3.34, 7.84], [-0.0, 1.53, 7.82], [-7.04, 6.6, 7.64], [0.0, 0.02, 10.16], [2.35, 5.0, 10.19], [-0.0, 3.35, 10.17], [2.35, 3.32, 12.56], [0.0, 1.66, 12.56], [-7.04, 6.64, 12.56], [0.0, 0.0, 14.9], [2.35, 4.98, 14.9], [0.0, 3.32, 14.9], [2.35, 3.32, 17.25], [0.0, 1.66, 17.25], [-7.04, 6.64, 17.25], [0.0, 0.0, 19.6], [2.35, 4.98, 19.6], [0.0, 3.32, 19.6], [2.35, 3.32, 21.94], [0.0, 1.66, 21.94], [-7.04, 6.64, 21.94], [0.0, 0.0, 24.29], [2.35, 4.98, 24.29], [0.0, 3.32, 24.29], [-7.03, 9.95, 26.62], [0.02, 1.65, 26.65], [-7.02, 6.62, 26.7], [-0.09, 0.08, 29.03], [2.24, 5.05, 28.92], [0.04, 3.42, 29.03], [-2.35, 3.34, 7.84], [-0.0, 8.17, 7.82], [2.35, 6.6, 7.64], [0.0, 6.66, 10.16], [-2.35, 5.0, 10.19], [-4.69, 3.35, 10.17], [-2.35, 3.32, 12.56], [0.0, 8.3, 12.56], [2.35, 6.64, 12.56], [0.0, 6.64, 14.9], [-2.35, 4.98, 14.9], [-4.69, 3.32, 14.9], [-2.35, 3.32, 17.25], [0.0, 8.3, 17.25], [2.35, 6.64, 17.25], [-0.0, 6.64, 19.6], [-2.35, 4.98, 19.6], [-0.0, 9.96, 19.6], [-2.35, 3.32, 21.94], [0.0, 8.3, 21.94], [2.35, 6.64, 21.94], [-0.0, 6.64, 24.29], [-2.35, 4.98, 24.29], [-4.69, 3.32, 24.29], [-2.31, 3.3, 26.61], [-0.02, 8.28, 26.65], [2.3, 6.66, 26.66], [-0.09, 6.88, 29.25], [-2.21, 4.97, 29.01], [-4.62, 3.53, 28.74], [-1.61, 8.82, 52.84], [-6.62, 9.7, 52.07], [-4.26, 3.14, 52.01], [-4.27, 5.46, 52.65], [-7.43, 5.42, 50.44], [-2.73, 9.47, 50.52], [-5.1, 6.17, 50.43], [-5.17, 8.6, 50.25], [-3.94, 5.39, 48.37], [-8.65, 6.13, 48.25], [-6.31, 9.49, 48.25], [-1.71, 8.62, 48.22], [-5.11, 8.7, 46.26], [-5.12, 6.11, 46.17], [-2.79, 9.44, 46.17], [-2.85, 11.88, 46.08], [-1.61, 8.67, 44.15], [-1.62, 6.09, 44.06], [-3.99, 12.74, 44.06], [-4.04, 5.22, 43.97], [-7.5, 5.33, 42.04], [-2.81, 9.38, 41.95], [-5.18, 6.08, 41.95], [-5.24, 8.51, 41.86], [-3.99, 5.3, 39.93], [-4.0, 12.68, 39.84], [-1.67, 6.05, 39.85], [-1.73, 8.49, 39.75], [-5.19, 8.59, 37.83], [-5.19, 6.01, 37.73], [-2.87, 9.34, 37.74], [-2.93, 11.78, 37.65], [-1.64, 8.54, 35.71], [-6.38, 9.33, 35.63], [-4.16, 12.66, 35.7], [-3.99, 5.12, 35.65], [-2.82, 11.79, 33.87], [-2.8, 9.18, 33.46], [-5.27, 6.07, 33.85], [-5.3, 8.47, 33.44], [-4.48, 5.31, 31.74], [-8.04, 5.83, 31.48], [-6.2, 9.43, 31.3], [-2.06, 8.17, 31.11], [3.08, 5.51, 52.84], [-1.93, 6.38, 52.07], [-8.96, 6.46, 52.01], [0.42, 2.14, 52.65], [-2.74, 2.1, 50.44], [1.97, 6.15, 50.52], [-0.41, 2.85, 50.43], [-0.47, 5.28, 50.25], [0.76, 2.07, 48.37], [-3.95, 2.81, 48.25], [-1.62, 6.17, 48.25], [2.99, 5.3, 48.22], [-0.42, 5.38, 46.26], [-0.42, 2.8, 46.17], [1.9, 6.13, 46.17], [1.84, 8.56, 46.08], [3.08, 5.35, 44.15], [-6.31, 9.41, 44.06], [0.71, 9.42, 44.06], [0.65, 1.9, 43.97], [-2.8, 2.01, 42.04], [1.89, 6.06, 41.95], [-0.48, 2.76, 41.95], [-0.54, 5.19, 41.86], [0.7, 1.98, 39.93], [0.7, 9.36, 39.84], [-6.37, 9.37, 39.85], [2.96, 5.17, 39.75], [-0.49, 5.28, 37.83], [-0.5, 2.69, 37.73], [1.83, 6.02, 37.74], [1.77, 8.46, 37.65], [2.93, 5.27, 35.69], [-1.55, 5.96, 35.57], [0.67, 9.32, 35.61], [0.56, 1.81, 35.48], [1.81, 8.6, 33.51], [1.85, 6.03, 33.42], [-0.5, 2.63, 33.37], [-0.57, 5.05, 33.3], [0.78, 1.99, 31.26], [0.37, 9.36, 31.46], [-2.1, 5.76, 31.51], [3.25, 5.29, 31.34]], "relaxed_positions_A": [[-2.35, 9.98, 7.84], [-4.69, 8.17, 7.82], [-2.35, 6.6, 7.64], [-4.69, 6.66, 10.16], [-7.04, 5.0, 10.19], [-4.69, 9.98, 10.17], [-2.35, 9.96, 12.56], [-4.69, 8.3, 12.56], [-2.35, 6.64, 12.56], [-4.69, 6.64, 14.9], [-7.04, 4.98, 14.9], [-4.69, 9.96, 14.9], [-2.35, 9.96, 17.25], [-4.69, 8.3, 17.25], [-2.35, 6.64, 17.25], [-4.69, 6.64, 19.6], [-2.35, 11.62, 19.6], [-4.69, 9.96, 19.6], [-2.35, 9.96, 21.94], [-4.69, 8.3, 21.94], [-2.35, 6.64, 21.94], [-4.69, 6.64, 24.29], [-7.04, 4.98, 24.29], [-4.69, 9.96, 24.29], [-2.4, 9.94, 26.63], [-4.72, 8.25, 26.64], [-2.34, 6.67, 26.66], [-4.73, 6.76, 29.19], [-7.11, 5.02, 28.92], [-4.79, 10.0, 28.86], [2.34, 3.34, 7.84], [-0.0, 1.53, 7.82], [-7.04, 6.6, 7.64], [0.0, 0.02, 10.16], [2.35, 5.0, 10.19], [-0.0, 3.35, 10.17], [2.35, 3.32, 12.56], [0.0, 1.66, 12.56], [-7.04, 6.64, 12.56], [0.0, 0.0, 14.9], [2.35, 4.98, 14.9], [0.0, 3.32, 14.9], [2.35, 3.32, 17.25], [0.0, 1.66, 17.25], [-7.04, 6.64, 17.25], [0.0, 0.0, 19.6], [2.35, 4.98, 19.6], [0.0, 3.32, 19.6], [2.35, 3.32, 21.94], [0.0, 1.66, 21.94], [-7.04, 6.64, 21.94], [0.0, 0.0, 24.29], [2.35, 4.98, 24.29], [0.0, 3.32, 24.29], [-7.06, 9.96, 26.61], [-0.02, 1.69, 26.64], [-7.06, 6.64, 26.65], [-0.07, 0.08, 29.01], [2.24, 5.1, 28.87], [0.06, 3.47, 29.06], [-2.35, 3.34, 7.84], [-0.0, 8.17, 7.82], [2.35, 6.6, 7.64], [0.0, 6.66, 10.16], [-2.35, 5.0, 10.19], [-4.69, 3.35, 10.17], [-2.35, 3.32, 12.56], [0.0, 8.3, 12.56], [2.35, 6.64, 12.56], [0.0, 6.64, 14.9], [-2.35, 4.98, 14.9], [-4.69, 3.32, 14.9], [-2.35, 3.32, 17.25], [0.0, 8.3, 17.25], [2.35, 6.64, 17.25], [0.0, 6.64, 19.6], [-2.35, 4.98, 19.6], [0.0, 9.96, 19.6], [-2.35, 3.32, 21.94], [0.0, 8.3, 21.94], [2.35, 6.64, 21.94], [0.0, 6.64, 24.29], [-2.35, 4.98, 24.29], [-4.69, 3.32, 24.29], [-2.34, 3.34, 26.63], [-0.01, 8.31, 26.61], [2.31, 6.69, 26.63], [-0.05, 6.88, 29.12], [-2.26, 5.02, 28.93], [-4.67, 3.53, 28.73], [-1.54, 8.76, 52.81], [-6.55, 9.64, 52.03], [-4.19, 3.08, 51.98], [-4.2, 5.4, 52.62], [-7.36, 5.36, 50.41], [-2.65, 9.41, 50.49], [-5.03, 6.11, 50.4], [-5.09, 8.54, 50.22], [-3.86, 5.33, 48.34], [-8.57, 6.07, 48.21], [-6.24, 9.43, 48.22], [-1.63, 8.56, 48.19], [-5.04, 8.64, 46.22], [-5.04, 6.05, 46.13], [-2.72, 9.39, 46.14], [-2.78, 11.82, 46.04], [-1.54, 8.61, 44.12], [-1.54, 6.03, 44.02], [-3.91, 12.68, 44.03], [-3.97, 5.16, 43.93], [-7.42, 5.27, 42.01], [-2.73, 9.32, 41.92], [-5.1, 6.02, 41.92], [-5.16, 8.45, 41.83], [-3.92, 5.24, 39.9], [-3.92, 12.62, 39.81], [-1.6, 5.99, 39.81], [-1.66, 8.43, 39.72], [-5.11, 8.53, 37.79], [-5.12, 5.95, 37.7], [-2.79, 9.28, 37.7], [-2.85, 11.72, 37.61], [-1.58, 8.51, 35.66], [-6.33, 9.28, 35.6], [-4.06, 12.59, 35.65], [-3.94, 5.07, 35.59], [-2.73, 11.75, 33.78], [-2.75, 9.14, 33.42], [-5.16, 6.01, 33.73], [-5.25, 8.42, 33.39], [-4.31, 5.22, 31.59], [-7.95, 5.79, 31.39], [-6.16, 9.39, 31.23], [-2.14, 7.98, 31.06], [3.15, 5.45, 52.81], [-1.86, 6.32, 52.03], [-8.88, 6.4, 51.98], [0.5, 2.08, 52.62], [-2.66, 2.04, 50.41], [2.04, 6.09, 50.49], [-0.33, 2.79, 50.4], [-0.4, 5.23, 50.22], [0.83, 2.02, 48.34], [-3.88, 2.75, 48.21], [-1.54, 6.11, 48.22], [3.06, 5.24, 48.19], [-0.35, 5.32, 46.22], [-0.35, 2.74, 46.13], [1.97, 6.07, 46.14], [1.91, 8.5, 46.04], [3.16, 5.29, 44.12], [-6.24, 9.35, 44.02], [0.78, 9.36, 44.03], [0.72, 1.84, 43.93], [-2.73, 1.95, 42.01], [1.96, 6.0, 41.92], [-0.41, 2.7, 41.92], [-0.47, 5.13, 41.83], [0.77, 1.92, 39.9], [0.77, 9.3, 39.81], [-6.29, 9.31, 39.81], [3.03, 5.11, 39.72], [-0.42, 5.22, 37.79], [-0.42, 2.63, 37.7], [1.9, 5.97, 37.7], [1.84, 8.4, 37.61], [3.02, 5.23, 35.66], [-1.51, 5.92, 35.56], [0.74, 9.27, 35.58], [0.62, 1.74, 35.45], [1.84, 8.59, 33.45], [1.97, 6.01, 33.38], [-0.44, 2.55, 33.35], [-0.42, 4.97, 33.37], [0.79, 1.95, 31.22], [0.27, 9.23, 31.42], [-1.93, 5.64, 31.6], [3.3, 5.25, 31.29]], "largest_force_eV_per_A": 0.037}, "notes_on_the_results": {"warnings": ["r²SCAN all but closes HoAuSn's gap, so its edges are less sure.", "In r²SCAN's narrower gaps the two crystals' bands overlap, so charge that passes between them may make the offsets too small."]}, "run_times": ["structure search with the learned potential PET-MAD and D3 (178 atoms): 293 s on 16 vCPUs (AMD EPYC).", "r²SCAN+rVV10 potentials and edges of a bulk crystal in our DFT code, 2 runs (3 to 4 atoms): 5 to 6 s each on 16 vCPUs (AMD EPYC).", "HSE06 band edges of a bulk crystal in our DFT code (3 atoms): 20 s on 16 vCPUs (AMD EPYC).", "HSE06 band edges of a bulk crystal in our DFT code (4 atoms): 7 s on 16 vCPUs (AMD EPYC).", "r²SCAN+rVV10 relaxation of a slab in our DFT code, 3 runs (88 to 178 atoms): 77 to 762 s each on 16 vCPUs (AMD EPYC, Intel Xeon).", "r²SCAN+rVV10 single point of a slab in our DFT code, 3 runs (88 to 178 atoms): 98 to 739 s each on 16 vCPUs (AMD EPYC, Intel Xeon)."]}